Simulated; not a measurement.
{"material": "P2₁2₁2₁ Ag₂GeO₃(001) on P2₁/m TiS₃(10-1)", "family": "junctions of semiconductors and insulators", "design": {"substrate": "TiS3", "film": "Ag2GeO3", "fit": 1}, "method": "One abrupt interface between two stoichiometric slabs in vacuum, at 0 K, with the film strained to the substrate. Indices are on the axes of each space group's standard setting. Each crystal was relaxed beforehand in r²SCAN+rVV10 in VASP. The learned potential PET-MAD ranked its faces and endings, and with D3 chose the arrangement, and but for magnetic metals and some other magnets set the film's thinning and inner displacements and each slab's far face, which DFT holds as they are. r²SCAN+rVV10 in our DFT code (PAW, 480 eV, dipole correction) relaxed up to 6 Å on each side of the interface, and the same atoms of each slab alone, for up to three pairs of endings. The values are those of the pair with the highest work of separation less the cost of its two cuts, which is the potential's less what the bare slabs gain in DFT. Band edges are those of the unstrained bulk crystals in HSE06, plus any spin–orbit shift from r²SCAN in VASP, lined up by the atoms' potentials in each slab's middle, and followed to the interface along any field there.", "check_against_measurements": {"summary": "The valence offsets were compared with published measurements on 103 pairs, whatever face was measured, and the conduction offsets on 40, many of them derived from measured gaps. They were 0.91 and 0.93 eV off (root mean square). Half of the valence offsets were within 0.38 eV, but 19 missed by over 1 eV, and the worst by 3.9 eV. Sorted afterwards, those with a face that is said to be made neutral by a partly filled plane, or with a warning of a field, did no better than predicting no change, and those with a gap of over 6 eV were about 1.2 eV off. The work and the dipole are unchecked. About a fifth of the library was added after this comparison: most of its magnets, ordered alloys and semimetals, every crystal of over 24 atoms, and those with Pr, Nd or a noble gas.", "properties": {"valence offset": {"bar": "missed, with a mean error in a change of 0.92 eV, against a bar of 0.35 and 1.76 for predicting no change", "least_change_taken_as_resolved": "0.95 eV"}, "conduction offset": {"bar": "missed, with a mean error in a change of 0.70 eV, against a bar of 0.35 and 1.42 for predicting no change", "least_change_taken_as_resolved": "0.95 eV"}}}, "warnings": ["Nothing tests how far the two crystals would react in time, or whether this interface could be grown. Other faces, endings or oxygen contents can give very different values."], "caution": "Some of these results are doubtful; see the notes after them.", "substrate": {"formula": "TiS3", "space_group": "P2_1/m", "lattice_lengths_A": [4.988, 3.403, 8.81], "face": "(10-1)", "cells_in_the_ending": 1, "outer_planes_before_relaxing": "S, S₂ at 0.4 Å, Ti at 0.7 Å, Ti at 1.9 Å", "on_the_relaxed_bare_face": "each element's outermost atom lies at a depth of 0.0 Å for S and 0.8 Å for Ti", "hse06_gap_eV": 1.09, "r2scan_rvv10_gap_without_spin_orbit_coupling_eV": 0.49, "spin_orbit_coupling_included": false, "bare_ionisation_energy_eV": 5.71, "bare_electron_affinity_eV": 4.63}, "film": {"formula": "Ag2GeO3", "space_group": "P2_12_12_1", "lattice_lengths_A": [4.652, 6.931, 10.489], "face": "(001)", "cells_in_the_ending": 1, "outer_planes_before_relaxing": "AgO, Ag at 1.1 Å, GeO₂ at 1.8 Å, GeO₂ at 2.9 Å", "on_the_relaxed_bare_face": "each element's outermost atom lies at a depth of 0.0 Å for O, 0.6 Å for Ag and 1.5 Å for Ge", "note": "The lattice lengths are the unstrained crystal's, and the bare levels the strained film's.", "hse06_gap_eV": 1.24, "r2scan_rvv10_gap_without_spin_orbit_coupling_eV": 0.4, "spin_orbit_coupling_included": true, "bare_ionisation_energy_eV": 7.02, "bare_electron_affinity_eV": 5.78}, "fit": "2 cells of Ag₂GeO₃(001) on 2 of TiS₃(10-1), with [010] along [010], in 65.0 Å² and 200 atoms; the film is strained by +2.6% and −1.8% in the plane and −0.8% along its normal", "values": {"valence_offset_eV": -0.51, "conduction_offset_eV": -0.36, "work_of_separation_J_per_m2": 0.93, "shortest_distance_across_A": 1.91, "interface_dipole_eV": 0.8, "alignment": "staggered (type II), with the lower conduction edge in Ag₂GeO₃ and the higher valence edge in TiS₃"}, "standard_errors": {}, "definitions": {"valence_offset_eV": "The film's valence edge less the substrate's.", "conduction_offset_eV": "The film's conduction edge less the substrate's.", "work_of_separation_J_per_m2": "The energy to part the interface into two relaxed slabs, with the film still strained.", "shortest_distance_across_A": "The shortest distance between an atom of the substrate and one of the film.", "interface_dipole_eV": "How far joining raises the film's levels against the substrate's, from where a common vacuum level puts them."}, "search": ["the learned potential PET-MAD, with D3's dispersion, relaxed 32 placings, and has a work of separation of 0.96 J/m² for this one", "TiS₃ ends, before relaxing and in one cell of its face, in S, S₂ at 0.4 Å, Ti at 0.7 Å, Ti at 1.9 Å", "Ag₂GeO₃ ends, before relaxing and in one cell of its face, in AgO, Ag at 1.1 Å, GeO₂ at 1.8 Å, GeO₂ at 2.9 Å", "Ag₂GeO₃ is chiral, and the search may have laid it in either hand"], "other_endings": [], "bonding": "shortest distance across 1.91 Å (O–Ti, the film's atom first); contacts within 1.17 times their covalent radii and 0.7 Å of both atoms' shortest: O–Ti 1.5 per nm² at 1.91 Å, Ag–S 7.7 per nm² at 2.43–2.74 Å, Ag–Ti 1.5 per nm² at 2.99 Å", "structure": {"cell_A": [[6.806, 0.0, 0.0], [0.0, 9.548, 0.0], [0.0, 0.0, 60.48]], "symbols": "S S S Ti Ti S S S S S S Ti Ti S S S S S S Ti Ti S S S S S S Ti Ti S S S S S S Ti Ti S S S S S S Ti Ti S S S S S S Ti Ti S S S S S S Ti Ti S S S S S S Ti Ti S S S S S S Ti Ti S S S Ag O Ag Ge O O O O Ge Ag O Ag Ag O Ag Ge O O O O Ge Ag O Ag Ag O Ag Ge O O O O Ge Ag O Ag Ag O Ag Ge O O O O Ge Ag O Ag Ag O Ag Ge O O O O Ge Ag O Ag Ag O Ag Ge O O O O Ge Ag O Ag Ag O Ag Ge O O O O Ge Ag O Ag Ag O Ag Ge O O O O Ge Ag O Ag Ag O Ag Ge O O O O Ge Ag O Ag Ag O Ag Ge O O O O Ge Ag O Ag", "substrate_atoms": 80, "positions_from_the_learned_potential_A": [[0.85, 6.17, 6.5], [0.85, 2.99, 6.68], [2.55, 8.89, 6.82], [2.55, 4.7, 7.35], [0.85, 7.97, 8.38], [0.85, 3.48, 8.68], [2.55, 0.2, 8.67], [2.55, 6.39, 9.17], [0.85, 8.18, 11.04], [0.85, 4.79, 11.42], [2.55, 1.44, 11.43], [2.55, 6.56, 11.76], [0.85, 0.46, 12.96], [0.85, 5.58, 13.29], [2.55, 2.24, 13.3], [2.55, 8.39, 13.67], [0.85, 0.65, 15.61], [0.85, 6.8, 15.98], [2.55, 3.46, 15.99], [2.55, 8.57, 16.32], [0.85, 2.47, 17.52], [0.85, 7.59, 17.85], [2.55, 4.25, 17.86], [2.55, 0.85, 18.24], [0.85, 2.66, 20.17], [0.85, 8.81, 20.55], [2.55, 5.47, 20.56], [2.55, 1.04, 20.88], [0.85, 4.49, 22.09], [0.85, 0.06, 22.41], [2.55, 6.26, 22.42], [2.55, 2.87, 22.77], [0.85, 4.64, 24.7], [0.86, 1.21, 25.1], [2.65, 7.46, 25.31], [2.58, 3.0, 25.39], [0.86, 6.27, 26.62], [0.86, 2.08, 26.97], [2.32, 8.13, 27.22], [2.55, 4.74, 27.35], [4.26, 6.17, 6.5], [4.25, 2.99, 6.68], [5.96, 8.89, 6.82], [5.95, 4.7, 7.35], [4.25, 7.97, 8.38], [4.25, 3.48, 8.68], [5.96, 0.2, 8.67], [5.96, 6.39, 9.17], [4.25, 8.18, 11.04], [4.25, 4.79, 11.42], [5.96, 1.44, 11.43], [5.96, 6.56, 11.76], [4.25, 0.46, 12.96], [4.25, 5.58, 13.29], [5.96, 2.24, 13.3], [5.96, 8.39, 13.67], [4.25, 0.65, 15.61], [4.25, 6.8, 15.98], [5.96, 3.46, 15.99], [5.96, 8.57, 16.32], [4.25, 2.47, 17.52], [4.25, 7.59, 17.85], [5.96, 4.25, 17.86], [5.96, 0.85, 18.24], [4.25, 2.66, 20.17], [4.25, 8.81, 20.55], [5.96, 5.47, 20.56], [5.96, 1.04, 20.88], [4.25, 4.49, 22.09], [4.25, 0.06, 22.41], [5.96, 6.26, 22.42], [5.97, 2.87, 22.77], [4.26, 4.65, 24.74], [4.31, 1.3, 24.92], [5.97, 7.45, 25.37], [5.94, 3.02, 25.4], [4.2, 6.51, 27.01], [4.2, 1.91, 26.87], [5.85, 8.31, 27.24], [5.97, 4.75, 27.43], [0.74, 3.23, 53.34], [5.9, 4.45, 53.98], [2.16, 5.61, 52.62], [5.58, 5.27, 52.53], [4.24, 1.7, 52.5], [0.16, 1.32, 51.86], [2.33, 3.54, 51.64], [5.12, 4.16, 51.16], [3.88, 2.91, 51.22], [0.36, 2.73, 50.33], [3.88, 2.21, 49.6], [2.24, 5.47, 49.41], [5.6, 0.87, 48.94], [0.52, 4.15, 48.76], [3.85, 3.67, 47.86], [0.49, 3.35, 47.21], [1.83, 2.15, 47.19], [5.79, 2.57, 46.92], [3.6, 4.9, 46.14], [0.77, 4.56, 45.93], [2.11, 0.96, 45.89], [5.54, 1.29, 45.24], [2.0, 1.77, 44.34], [3.69, 3.31, 44.23], [0.3, 3.14, 43.67], [5.44, 4.68, 43.56], [2.11, 5.16, 42.66], [5.48, 5.49, 42.01], [4.14, 1.91, 41.99], [0.18, 1.49, 41.72], [2.37, 3.93, 40.94], [5.2, 4.28, 40.73], [3.86, 3.1, 40.69], [0.42, 2.77, 40.04], [3.96, 2.29, 39.14], [2.27, 5.52, 39.02], [5.67, 0.92, 38.48], [0.52, 4.15, 38.36], [3.85, 3.67, 37.46], [0.49, 3.35, 36.81], [1.83, 2.15, 36.79], [5.79, 2.57, 36.52], [3.6, 4.9, 35.74], [0.77, 4.56, 35.53], [2.11, 0.96, 35.49], [5.54, 1.29, 34.84], [1.99, 1.74, 33.93], [3.73, 3.3, 33.9], [0.29, 3.04, 33.15], [5.5, 4.69, 33.17], [2.05, 5.21, 32.45], [5.39, 5.43, 31.59], [4.1, 1.78, 31.84], [0.06, 1.45, 30.94], [2.02, 3.64, 31.07], [4.83, 4.17, 30.49], [3.54, 2.95, 30.59], [6.34, 2.82, 29.2], [3.57, 2.07, 29.14], [1.25, 5.08, 29.38], [0.74, 8.01, 53.34], [5.9, 9.23, 53.98], [2.16, 0.83, 52.62], [5.58, 0.49, 52.53], [4.24, 6.47, 52.5], [0.16, 6.09, 51.86], [2.33, 8.31, 51.64], [5.12, 8.93, 51.16], [3.88, 7.68, 51.22], [0.36, 7.51, 50.33], [3.88, 6.98, 49.6], [2.24, 0.7, 49.41], [5.6, 5.64, 48.94], [0.52, 8.93, 48.76], [3.85, 8.44, 47.86], [0.49, 8.12, 47.21], [1.83, 6.93, 47.19], [5.79, 7.34, 46.92], [3.6, 0.13, 46.14], [0.77, 9.33, 45.93], [2.11, 5.74, 45.89], [5.54, 6.06, 45.24], [2.0, 6.54, 44.34], [3.69, 8.08, 44.23], [0.3, 7.91, 43.67], [5.44, 9.45, 43.56], [2.11, 0.39, 42.66], [5.48, 0.71, 42.01], [4.14, 6.68, 41.99], [0.18, 6.27, 41.72], [2.37, 8.71, 40.94], [5.2, 9.05, 40.73], [3.86, 7.87, 40.69], [0.42, 7.55, 40.04], [3.96, 7.06, 39.14], [2.27, 0.75, 39.02], [5.67, 5.7, 38.48], [0.52, 8.93, 38.36], [3.85, 8.44, 37.46], [0.49, 8.12, 36.81], [1.83, 6.93, 36.79], [5.79, 7.34, 36.52], [3.6, 0.13, 35.74], [0.77, 9.33, 35.53], [2.11, 5.74, 35.49], [5.54, 6.06, 34.84], [2.03, 6.66, 34.01], [3.79, 8.15, 33.81], [0.32, 7.89, 33.31], [5.6, 9.43, 33.09], [2.02, 0.34, 32.18], [5.45, 0.65, 31.52], [4.11, 6.68, 31.71], [0.07, 6.13, 31.03], [2.25, 8.47, 30.46], [5.09, 8.95, 30.29], [3.81, 7.72, 30.28], [0.28, 7.78, 29.39], [4.14, 6.67, 28.95], [1.72, 0.76, 28.99]], "relaxed_positions_A": [[0.85, 6.17, 6.5], [0.85, 2.99, 6.68], [2.55, 8.89, 6.82], [2.55, 4.7, 7.35], [0.85, 7.97, 8.38], [0.85, 3.48, 8.68], [2.55, 0.2, 8.67], [2.55, 6.39, 9.17], [0.85, 8.18, 11.04], [0.85, 4.79, 11.42], [2.55, 1.44, 11.43], [2.55, 6.56, 11.76], [0.85, 0.46, 12.96], [0.85, 5.58, 13.29], [2.55, 2.24, 13.3], [2.55, 8.39, 13.67], [0.85, 0.65, 15.61], [0.85, 6.8, 15.98], [2.55, 3.46, 15.99], [2.55, 8.57, 16.32], [0.85, 2.47, 17.52], [0.85, 7.59, 17.85], [2.55, 4.25, 17.86], [2.55, 0.85, 18.24], [0.85, 2.66, 20.17], [0.85, 8.81, 20.55], [2.55, 5.47, 20.56], [2.55, 1.04, 20.88], [0.85, 4.49, 22.09], [0.85, 0.06, 22.41], [2.55, 6.26, 22.42], [2.55, 2.86, 22.79], [0.86, 4.63, 24.7], [0.89, 1.19, 25.12], [2.79, 7.4, 25.35], [2.59, 2.99, 25.4], [0.94, 6.15, 26.65], [0.84, 2.08, 26.97], [2.23, 8.14, 27.17], [2.62, 4.72, 27.45], [4.26, 6.17, 6.5], [4.25, 2.99, 6.68], [5.96, 8.89, 6.82], [5.95, 4.7, 7.35], [4.25, 7.97, 8.38], [4.25, 3.48, 8.68], [5.96, 0.2, 8.67], [5.96, 6.39, 9.17], [4.25, 8.18, 11.04], [4.25, 4.79, 11.42], [5.96, 1.44, 11.43], [5.96, 6.56, 11.76], [4.25, 0.46, 12.96], [4.25, 5.58, 13.29], [5.96, 2.24, 13.3], [5.96, 8.39, 13.67], [4.25, 0.65, 15.61], [4.25, 6.8, 15.98], [5.96, 3.46, 15.99], [5.96, 8.57, 16.32], [4.25, 2.47, 17.52], [4.25, 7.59, 17.85], [5.96, 4.25, 17.86], [5.96, 0.85, 18.24], [4.25, 2.66, 20.17], [4.25, 8.81, 20.55], [5.96, 5.47, 20.56], [5.96, 1.04, 20.88], [4.25, 4.49, 22.09], [4.25, 0.06, 22.41], [5.96, 6.26, 22.42], [5.97, 2.87, 22.79], [4.26, 4.65, 24.75], [4.31, 1.28, 24.95], [6.07, 7.5, 25.5], [5.93, 3.02, 25.41], [4.27, 6.53, 27.11], [4.2, 1.92, 26.9], [5.72, 8.47, 27.28], [5.98, 4.72, 27.47], [0.72, 3.22, 53.35], [5.87, 4.44, 53.98], [2.13, 5.59, 52.63], [5.55, 5.25, 52.53], [4.22, 1.68, 52.51], [0.13, 1.3, 51.87], [2.3, 3.52, 51.64], [5.1, 4.14, 51.17], [3.85, 2.89, 51.23], [0.33, 2.72, 50.34], [3.85, 2.19, 49.61], [2.21, 5.46, 49.42], [5.57, 0.85, 48.94], [0.5, 4.14, 48.77], [3.82, 3.65, 47.87], [0.46, 3.33, 47.22], [1.8, 2.14, 47.2], [5.76, 2.55, 46.93], [3.58, 4.88, 46.15], [0.74, 4.54, 45.94], [2.09, 0.95, 45.9], [5.52, 1.27, 45.25], [1.98, 1.75, 44.35], [3.67, 3.29, 44.23], [0.27, 3.12, 43.68], [5.41, 4.66, 43.57], [2.09, 5.15, 42.67], [5.45, 5.47, 42.02], [4.12, 1.89, 42.0], [0.15, 1.48, 41.73], [2.34, 3.92, 40.95], [5.18, 4.26, 40.74], [3.83, 3.08, 40.7], [0.39, 2.75, 40.05], [3.93, 2.27, 39.15], [2.24, 5.51, 39.03], [5.64, 0.91, 38.48], [0.5, 4.14, 38.37], [3.82, 3.65, 37.47], [0.46, 3.33, 36.81], [1.8, 2.14, 36.79], [5.76, 2.55, 36.52], [3.58, 4.88, 35.74], [0.74, 4.54, 35.53], [2.09, 0.95, 35.5], [5.52, 1.27, 34.84], [1.98, 1.72, 33.94], [3.72, 3.29, 33.93], [0.27, 3.04, 33.15], [5.5, 4.68, 33.17], [2.05, 5.19, 32.46], [5.38, 5.45, 31.6], [4.1, 1.82, 31.89], [0.06, 1.44, 30.98], [2.0, 3.63, 31.07], [4.81, 4.19, 30.49], [3.53, 2.96, 30.61], [6.45, 2.91, 29.29], [3.55, 2.02, 29.19], [1.33, 5.18, 29.45], [0.72, 7.99, 53.35], [5.87, 9.21, 53.98], [2.13, 0.82, 52.63], [5.55, 0.48, 52.53], [4.22, 6.46, 52.51], [0.13, 6.07, 51.87], [2.3, 8.29, 51.64], [5.1, 8.92, 51.17], [3.85, 7.67, 51.23], [0.33, 7.49, 50.34], [3.85, 6.96, 49.61], [2.21, 0.68, 49.42], [5.57, 5.62, 48.94], [0.5, 8.91, 48.77], [3.82, 8.43, 47.87], [0.46, 8.1, 47.22], [1.8, 6.91, 47.2], [5.76, 7.33, 46.93], [3.58, 0.11, 46.15], [0.74, 9.32, 45.94], [2.09, 5.72, 45.9], [5.52, 6.05, 45.25], [1.98, 6.53, 44.35], [3.67, 8.07, 44.23], [0.27, 7.9, 43.68], [5.41, 9.44, 43.57], [2.09, 0.37, 42.67], [5.45, 0.7, 42.02], [4.12, 6.67, 42.0], [0.15, 6.25, 41.73], [2.34, 8.69, 40.95], [5.18, 9.03, 40.74], [3.83, 7.86, 40.7], [0.39, 7.53, 40.05], [3.93, 7.05, 39.15], [2.24, 0.73, 39.03], [5.64, 5.68, 38.48], [0.5, 8.91, 38.37], [3.82, 8.43, 37.47], [0.46, 8.1, 36.81], [1.8, 6.91, 36.79], [5.76, 7.33, 36.52], [3.58, 0.11, 35.74], [0.74, 9.32, 35.53], [2.09, 5.72, 35.5], [5.52, 6.05, 34.84], [2.02, 6.64, 34.01], [3.78, 8.14, 33.85], [0.3, 7.85, 33.29], [5.58, 9.42, 33.11], [2.01, 0.33, 32.19], [5.43, 0.66, 31.55], [4.09, 6.69, 31.75], [0.05, 6.17, 31.05], [2.17, 8.44, 30.48], [5.01, 8.99, 30.33], [3.76, 7.73, 30.33], [0.18, 7.79, 29.33], [4.14, 6.69, 29.01], [1.66, 0.79, 29.05]], "largest_force_eV_per_A": 0.039}, "notes_on_the_results": {"warnings": ["The joined cell has rearranged, moving an atom of Ag in Ag₂GeO₃ by 1.3 Å, and another search could end elsewhere."]}, "run_times": ["structure search with the learned potential PET-MAD and D3 (200 atoms): 630 s on 16 vCPUs (AMD EPYC).", "r²SCAN+rVV10 potentials and edges of a bulk crystal in our DFT code, 2 runs (8 to 24 atoms): 4 to 10 s each on 16 vCPUs (AMD EPYC).", "HSE06 band edges of a bulk crystal in our DFT code (8 atoms): 6 s on 16 vCPUs (AMD EPYC).", "HSE06 band edges of a bulk crystal in our DFT code (24 atoms): 21 s on 60 vCPUs (AMD EPYC).", "r²SCAN+rVV10 relaxation of a slab in our DFT code, 3 runs (80 to 200 atoms): 82 to 1,029 s each on 16 vCPUs (AMD EPYC, Intel Xeon).", "r²SCAN+rVV10 single point of a slab in our DFT code, 3 runs (80 to 200 atoms): 35 to 448 s each on 16 vCPUs (AMD EPYC, Intel Xeon)."]}